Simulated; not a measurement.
{"reaction": "MoO2(acac)2 + HI → MoO2(acac)I + Hacac", "what": "Protolysis in the gas: the I of HI takes the place of acac on Mo, and that leaves with its H.", "abbreviations": {"Hacac": "acetylacetone (enol), C5H8O2", "acac": "acetylacetonate, C5H7O2"}, "about": "One reaction of two uncharged molecules in the gas. The first is a precursor for atomic layer or chemical vapour deposition, a fragment of one or the product of its earlier exchanges, and the other a co-reactant, etchant, by-product or radical that it may meet. Such reactions run where doses overlap, and are only analogues of those on a surface. The reaction was listed by rule, so the same pair may react faster in another way, and its molecules may never have been made. Each is taken as a monomer, though some, such as BH3 and many of Al's, dimerise. Formulas show which atoms are joined, and no multiple bonds.", "method": {"program": "PySCF 2.15.1, in Gaussian basis sets with density fitting. Elements beyond Kr have scalar-relativistic core potentials, and lighter ones no relativity.", "search": "The learned potential OrbMol-v2 searched each molecule's shapes, conformers and spins. It sought the path from random guesses with the bonds half made, and by drawing the free molecules together, and followed each saddle down on both sides. Isomers of one complex are taken to interconvert freely.", "structures": "The lowest few forms of each molecule and the lowest path's saddles were relaxed in ωB97X-D3(BJ), in def2-TZVP with def2-SVP on C and H. So were that path's intermediates, and the reactants' complex and the deepest one where the potential binds them by over 34 kJ/mol, in one whole spin. That functional also gave the harmonic vibrations (by finite differences), the dipoles, the Mayer bond orders and the Hirshfeld charges, whose free atoms are spherical, spin-restricted Hartree–Fock ones.", "energies": "Single points on those structures in def2-TZVPD, with no counterpoise correction. ωB97M-V is the main method, and each molecule has the spin that is lowest in it. Open shells are unrestricted, and so is a singlet saddle, pair's complex or molecule with a partly filled d shell, where ωB97X-D3(BJ) finds that lower. Those states were tested for stability only in that functional, from which the others start. The d⁰ molecules of Cr, Ru and Os were tested too, unless a doubt says otherwise, but are taken as open shells only where all four functionals prefer that by 8 kJ/mol or more, since exact exchange favours it. Other singlet molecules are restricted and untested. r²SCAN has no exact exchange, and usually puts barriers too low. Spin–orbit coupling is left out, but for the levels of free O, OH and halogen atoms, which are from separate first-order PBE0 runs in our DFT code.", "thermal_terms": "Ideal gases at 1 bar, of rigid rotors with unscaled harmonic vibrations, each in one conformer. The entropy of modes under about 100 cm⁻¹ is damped by Grimme's formula. All the methods share these terms.", "rates": "Transition-state theory from the free reactants over each saddle, with Eckart's tunnelling. That is in series with their meeting, as hard spheres 5 Å across, and with the products' parting, by detailed balance with such a meeting (or for a single product, with its falling apart at kT/h). They're forward rates, in the limit of high pressure, with any complex in a steady state. An error of 10 kJ/mol changes one eightfold at 300 °C. The shared entropies' error can be tenfold too, and isn't in the spread."}, "known_errors": ["Against measurements on small molecules, ωB97M-V missed three of our five marks. Its reaction enthalpies are off by 7 kJ/mol on average (8%) in 27 cases with no transition metal, which passed, and by 20 (24%) in 14 with one, which missed. Its 16 rates of abstraction are off threefold on average, which passed. Its 12 other rates are off twentyfold, and their changes between like cases by 106%, which missed. The worst are its only two of transition metals: Ti(NMe2)4 with NH3 is ten million times too slow, for no known reason, and Fe(CO)4 with H2, which changes spin, 20,000 times too fast. Its 20 activation energies are off by 7 kJ/mol (42%), which missed. In that order CCSD(T), which lacks that Ti case, is off by 6%, 16%, elevenfold, eightfold and 21%. Four more cases have no calculated rate. Nearly all the rates are of silanes and germanes, and none is of Mo, W, Ru, Rh or Ir, nor of an exchange between centres, a silylation, an addition to an oxo or a transfer of O.", "In 47 random cases with a rate, most of them small, a separate search from other random starts gave one over ten times higher in 1 (2%), by 300,000 times, and over ten times lower in 2.", "DFT refines only the potential's lowest saddle for a stage, unless that fails. "], "molecules": {"MoO2(acac)2": {"spin": "singlet", "reacting_bonds": ["Mo–O 2.00 Å, order 0.58; summed over that group's 2 donor atoms, 0.95"], "charges_e": ["Mo +0.93"], "dipole_D": 7.13, "symmetry_number": 2}, "HI": {"spin": "singlet", "reacting_bonds": ["H–I 1.61 Å, order 0.99"], "dipole_D": 0.51, "symmetry_number": 1}, "MoO2(acac)I": {"spin": "singlet", "reacting_bonds": ["Mo–I 2.65 Å, order 1.09"], "charges_e": ["Mo +0.87"], "dipole_D": 7.92, "symmetry_number": 1}, "Hacac": {"spin": "singlet", "reacting_bonds": ["H–O 1.01 Å, order 0.86"], "dipole_D": 3.23, "symmetry_number": 1}}, "reaction_enthalpy_at_298_K_kJ_mol": {"ωB97M-V": 21.2, "PW6B95-D3(BJ)": 12.6, "PBE0-D3(BJ)": 3.2, "r²SCAN-D4": 18.9, "range": "18.0 kJ/mol, 129% of their mean size", "signs": "agree"}, "of_which_zero_point_kJ_mol": 13.0, "reaction_entropy_at_298_K_J_mol_K": 51.9, "ωB97M-V_reaction_free_energy_at_1_bar_kJ_mol": {"100 °C": 1.6, "200 °C": -3.7, "300 °C": -8.8, "400 °C": -13.7}, "paths": [{"whole_spin": "singlet", "tries": 224, "path": "The lowest found. A lower one may exist.", "stages": [{"imaginary_mode_cm-1": "34i", "enthalpy_over_the_free_reactants_at_298_K_kJ_mol": {"ωB97M-V": 52.1, "PW6B95-D3(BJ)": 46.3, "PBE0-D3(BJ)": 35.8, "r²SCAN-D4": 42.6, "range": "16.3 kJ/mol, 37% of their mean size", "signs": "agree"}, "of_which_zero_point_kJ_mol": 12.0, "entropy_at_298_K_J_mol_K": -162.2, "parting": ["Mo–O 1.96 Å, order 0.62; summed over that group's 2 donor atoms, 0.66", "H–I 2.10 Å, order 0.42"], "forming": ["Mo–I 4.10 Å, order 0.10", "H–O 1.05 Å, order 0.67"], "charge_on_the_first_reactants_atoms_e": 0.4, "structure_Å": "Mo 0.00 0.00 0.00; C -1.01 -0.86 -4.26; H -1.72 -0.03 -4.31; H -1.40 -1.74 -4.79; H -0.06 -0.54 -4.72; C -0.68 -1.17 -2.83; O -0.63 -0.20 -2.03; C -0.42 -2.51 -2.42; H -0.50 -3.31 -3.16; C -0.02 -2.82 -1.15; C 0.29 -4.23 -0.72; H 1.36 -4.28 -0.45; H -0.30 -4.48 0.17; H 0.09 -4.95 -1.52; O 0.16 -1.94 -0.19; C 1.63 3.76 -1.14; H 1.61 3.66 -2.23; H 0.65 4.16 -0.82; H 2.43 4.45 -0.85; C 1.83 2.38 -0.58; O 0.82 1.60 -0.79; C 2.98 2.08 0.14; H 3.54 2.95 0.48; C 3.48 0.83 0.58; C 4.31 0.76 1.83; H 5.19 0.12 1.66; H 3.68 0.28 2.60; H 4.61 1.75 2.19; O 3.33 -0.29 -0.01; O -1.53 0.39 0.52; O 0.93 0.05 1.40; I 2.69 -0.27 -3.09; H 3.02 -0.23 -1.01"}], "lowest_complexes_found": [{"what": "the products' complex", "enthalpy_over_the_free_reactants_at_298_K_kJ_mol": {"ωB97M-V": -44.3, "PW6B95-D3(BJ)": -48.0, "PBE0-D3(BJ)": -53.8, "r²SCAN-D4": -42.5, "range": "11.3 kJ/mol, 24% of their mean size", "signs": "agree"}, "entropy_at_298_K_J_mol_K": -137.2, "parting": ["Mo–O 2.40 Å, order 0.17", "H–I 4.09 Å, order 0.00"], "forming": ["Mo–I 2.68 Å, order 1.06", "H–O 1.00 Å, order 0.89"], "charge_on_the_first_reactants_atoms_e": 0.09}]}], "rates": {"°C": [100, 200, 300, 400], "log10_rate_constant_cm3_per_molecule_and_s": {"ωB97M-V": [-22.2, -20.5, -19.4, -18.6], "PW6B95-D3(BJ)": [-21.4, -19.9, -18.9, -18.2], "PBE0-D3(BJ)": [-19.9, -18.7, -17.9, -17.3], "r²SCAN-D4": [-20.9, -19.5, -18.5, -17.9], "range": [2.3, 1.8, 1.5, 1.3]}, "ωB97M-V_log10_chance_per_collision": [-12.6, -10.9, -9.9, -9.1], "ωB97M-V_limited_at_300_°C_by": "a saddle", "ωB97M-V_tunnelling_factor_at_the_highest_saddle": [1.0, 1.0, 1.0, 1.0]}, "run_times": ["search over shapes, conformers and spins, with the learned potential OrbMol-v2 (31 atoms): 189 s on 16 vCPUs (AMD EPYC).", "ωB97X-D3(BJ) relaxations and vibrations, and single points in four functionals, in PySCF (31 atoms): 3,719 s on 32 vCPUs (AMD EPYC).", "search over shapes, conformers and spins, with the learned potential OrbMol-v2, 3 runs (2 to 18 atoms): 7 to 79 s each on 4 vCPUs (AMD EPYC, Intel Xeon).", "ωB97X-D3(BJ) relaxations and vibrations, and single points in four functionals, in PySCF (2 atoms): 11 s on 4 vCPUs (AMD EPYC).", "ωB97X-D3(BJ) relaxations and vibrations, and single points in four functionals, in PySCF (18 atoms): 1,415 s on 16 vCPUs (Intel Xeon).", "ωB97X-D3(BJ) relaxations and vibrations, and single points in four functionals, in PySCF (15 atoms): 399 s on 8 vCPUs (AMD EPYC).", "search for a reaction's path, with the learned potential OrbMol-v2, 2 runs (33 atoms): 1,515 to 2,938 s each on 16 vCPUs (AMD EPYC, Intel Xeon).", "ωB97X-D3(BJ) saddle search and vibrations, and single points in four functionals, in PySCF (33 atoms): 6,342 s on 32 vCPUs (Intel Xeon).", "ωB97X-D3(BJ) relaxation of a complex, its vibrations, and single points in four functionals, in PySCF (33 atoms): 9,548 s on 32 vCPUs (AMD EPYC)."]}